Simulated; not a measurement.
{"material": "P2₁/c La₂SiO₅(100) on P2/c GdTaO₄(010)", "family": "junctions of semiconductors and insulators", "design": {"substrate": "GdTaO4", "film": "La2SiO5", "fit": 1}, "method": "One abrupt interface between two stoichiometric slabs in vacuum, at 0 K, with the film strained to the substrate. Indices are on the axes of each space group's standard setting. Each crystal was relaxed beforehand in r²SCAN+rVV10 in VASP. The learned potential PET-MAD ranked its faces and endings, and with D3 chose the arrangement, and but for magnetic metals and some other magnets set the film's thinning and inner displacements and each slab's far face, which DFT holds as they are. r²SCAN+rVV10 in our DFT code (PAW, 480 eV, dipole correction) relaxed up to 6 Å on each side of the interface, and the same atoms of each slab alone, for up to three pairs of endings. The values are those of the pair with the highest work of separation less the cost of its two cuts, which is the potential's less what the bare slabs gain in DFT. Band edges are those of the unstrained bulk crystals in HSE06, plus any spin–orbit shift from r²SCAN in VASP, lined up by the atoms' potentials in each slab's middle, and followed to the interface along any field there.", "check_against_measurements": {"summary": "The valence offsets were compared with published measurements on 103 pairs, whatever face was measured, and the conduction offsets on 40, many of them derived from measured gaps. They were 0.91 and 0.93 eV off (root mean square). Half of the valence offsets were within 0.38 eV, but 19 missed by over 1 eV, and the worst by 3.9 eV. Sorted afterwards, those with a face that is said to be made neutral by a partly filled plane, or with a warning of a field, did no better than predicting no change, and those with a gap of over 6 eV were about 1.2 eV off. The work and the dipole are unchecked. About a fifth of the library was added after this comparison: most of its magnets, ordered alloys and semimetals, every crystal of over 24 atoms, and those with Pr, Nd or a noble gas.", "properties": {"valence offset": {"bar": "missed, with a mean error in a change of 0.92 eV, against a bar of 0.35 and 1.76 for predicting no change", "least_change_taken_as_resolved": "0.95 eV"}, "conduction offset": {"bar": "missed, with a mean error in a change of 0.70 eV, against a bar of 0.35 and 1.42 for predicting no change", "least_change_taken_as_resolved": "0.95 eV"}}}, "known_limit": "Where our DFT code holds a lanthanide's 4f shell in the core, it uses pslibrary's PAW files with an added f projector. That projector was set by agreement with VASP, so a repeat in VASP isn't wholly independent.", "warnings": ["The 4f electrons of Gd are held in the core, as for a trivalent atom, by pslibrary's PAW files with an added f projector that was set by agreement with VASP.", "Only those faces of La₂SiO₅ that have small cells were tried, so it may have one of lower energy.", "Nothing tests how far the two crystals would react in time, or whether this interface could be grown. Other faces, endings or oxygen contents can give very different values."], "caution": "Some of these results are doubtful; see the notes after them.", "substrate": {"formula": "GdTaO4", "space_group": "P2/c", "lattice_lengths_A": [5.141, 5.462, 5.326], "face": "(010)", "cells_in_the_ending": 1, "outer_planes_before_relaxing": "O₂, Gd at 0.8 Å, Ta at 1.2 Å, O₂ at 1.9 Å", "on_the_relaxed_bare_face": "each element's outermost atom lies at a depth of 0.0 Å for O, 0.9 Å for Gd and 1.1 Å for Ta", "hse06_gap_eV": 5.6, "r2scan_rvv10_gap_without_spin_orbit_coupling_eV": 4.54, "spin_orbit_coupling_included": true, "bare_ionisation_energy_eV": 8.5, "bare_electron_affinity_eV": 2.89}, "film": {"formula": "La2SiO5", "space_group": "P2_1/c", "lattice_lengths_A": [9.279, 7.502, 7.012], "face": "(100)", "cells_in_the_ending": 1, "outer_planes_before_relaxing": "La₂O₂, O₂ at 0.4 Å, Si₂O₂ at 1.0 Å, O₄ at 2.6 Å", "on_the_relaxed_bare_face": "each element's outermost atom lies at a depth of 0.0 Å for O, 0.1 Å for La and 0.7 Å for Si", "note": "The lattice lengths are the unstrained crystal's, and the bare levels the strained film's.", "hse06_gap_eV": 6.24, "r2scan_rvv10_gap_without_spin_orbit_coupling_eV": 5.07, "spin_orbit_coupling_included": true, "bare_ionisation_energy_eV": 5.85, "bare_electron_affinity_eV": -0.39}, "fit": "1 cell of La₂SiO₅(100) on 2 of GdTaO₄(010), with [001] along [101], in 54.4 Å² and 192 atoms; the film is strained by +4.8% and −1.4% in the plane and −1.6% along its normal", "values": {"valence_offset_eV": 0.35, "conduction_offset_eV": 0.99, "work_of_separation_J_per_m2": 1.43, "shortest_distance_across_A": 2.25, "interface_dipole_eV": -2.3, "alignment": "staggered (type II), with the lower conduction edge in GdTaO₄ and the higher valence edge in La₂SiO₅"}, "standard_errors": {}, "definitions": {"valence_offset_eV": "The film's valence edge less the substrate's.", "conduction_offset_eV": "The film's conduction edge less the substrate's.", "work_of_separation_J_per_m2": "The energy to part the interface into two relaxed slabs, with the film still strained.", "shortest_distance_across_A": "The shortest distance between an atom of the substrate and one of the film.", "interface_dipole_eV": "How far joining raises the film's levels against the substrate's, from where a common vacuum level puts them."}, "search": ["the learned potential PET-MAD, with D3's dispersion, relaxed 32 placings, and has a work of separation of 1.42 J/m² for this one", "GdTaO₄ ends, before relaxing and in one cell of its face, in O₂, Gd at 0.8 Å, Ta at 1.2 Å, O₂ at 1.9 Å", "La₂SiO₅ ends, before relaxing and in one cell of its face, in La₂O₂, O₂ at 0.4 Å, Si₂O₂ at 1.0 Å, O₄ at 2.6 Å", "the potential has no spin, and was given Y in place of Gd"], "other_endings": [], "bonding": "shortest distance across 2.25 Å (O–Gd, the film's atom first); contacts within 1.17 times their covalent radii and 0.7 Å of both atoms' shortest: O–Gd 5.5 per nm² at 2.25–2.44 Å, La–O 7.4 per nm² at 2.37–2.62 Å", "structure": {"cell_A": [[-4.522, 5.29, 0.0], [-5.76, -5.29, 0.0], [0.0, 0.0, 60.48]], "symbols": "O O Gd Ta O O O O Ta Gd O O O O Gd Ta O O O O Ta Gd O O O O Gd Ta O O O O Ta Gd O O O O Gd Ta O O O O Ta Gd O O O O Gd Ta O O O O Ta Gd O O O O Gd Ta O O O O Ta Gd O O O O Gd Ta O O O O Ta Gd O O O O Gd Ta O O O O Ta Gd O O O O La La O O Si Si O O O O O O La La La La O O O O O O Si Si O O La La O O O O La La O O Si Si O O O O O O La La La La O O O O O O Si Si O O La La O O O O La La O O Si Si O O O O O O La La La La O O O O O O Si Si O O La La O O", "substrate_atoms": 96, "positions_from_the_learned_potential_A": [[-8.85, -0.23, 7.03], [-6.88, -2.41, 7.03], [-4.99, 1.32, 7.99], [-7.87, -1.32, 8.14], [-3.48, 2.73, 8.87], [-6.49, -0.08, 8.88], [-6.85, -2.71, 9.68], [-3.75, 0.06, 9.68], [-2.42, 1.32, 10.37], [-4.68, 3.97, 10.72], [-1.23, 0.51, 11.55], [-3.6, 2.14, 11.55], [-9.05, -0.54, 12.44], [-6.68, -2.1, 12.44], [-4.99, 1.32, 13.27], [-7.87, -1.32, 13.66], [-3.44, 2.69, 14.38], [-6.53, -0.04, 14.38], [-6.84, -2.69, 15.06], [-3.75, 0.04, 15.06], [-2.42, 1.32, 15.77], [-4.68, 3.97, 16.17], [-1.23, 0.54, 16.99], [-3.6, 2.1, 16.99], [-9.05, -0.54, 17.91], [-6.68, -2.1, 17.91], [-4.99, 1.32, 18.73], [-7.87, -1.32, 19.13], [-3.44, 2.69, 19.84], [-6.53, -0.04, 19.84], [-6.84, -2.69, 20.52], [-3.75, 0.04, 20.52], [-2.42, 1.32, 21.23], [-4.68, 3.97, 21.63], [-1.23, 0.54, 22.45], [-3.6, 2.1, 22.45], [-9.04, -0.52, 23.35], [-6.66, -2.1, 23.37], [-4.99, 1.3, 24.14], [-7.85, -1.3, 24.55], [-3.46, 2.7, 25.22], [-6.56, 0.0, 25.31], [-6.85, -2.7, 25.98], [-3.81, 0.05, 25.92], [-2.45, 1.3, 26.58], [-4.59, 4.0, 26.98], [-1.42, 0.32, 27.81], [-3.63, 2.12, 27.78], [-3.71, -0.23, 7.03], [-6.27, 2.88, 7.03], [-5.61, -3.96, 7.99], [-2.73, -1.32, 8.14], [-4.1, -2.56, 8.87], [-1.35, -0.08, 8.88], [-6.23, 2.58, 9.68], [-8.89, 0.06, 9.68], [-7.56, 1.32, 10.37], [-5.3, -1.32, 10.72], [-6.38, 0.51, 11.55], [-4.22, -3.15, 11.55], [-3.91, -0.54, 12.44], [-6.07, 3.18, 12.44], [-5.61, -3.97, 13.27], [-2.73, -1.32, 13.66], [-4.06, -2.6, 14.38], [-1.39, -0.04, 14.38], [-6.22, 2.6, 15.06], [-8.89, 0.04, 15.06], [-7.56, 1.32, 15.77], [-5.3, -1.32, 16.17], [-6.38, 0.54, 16.99], [-4.22, -3.18, 16.99], [-3.91, -0.54, 17.91], [-6.07, 3.18, 17.91], [-5.61, -3.97, 18.73], [-2.73, -1.32, 19.13], [-4.06, -2.6, 19.84], [-1.39, -0.04, 19.84], [-6.22, 2.6, 20.52], [-8.89, 0.04, 20.52], [-7.56, 1.32, 21.23], [-5.3, -1.32, 21.63], [-6.38, 0.54, 22.45], [-4.22, -3.18, 22.45], [-3.92, -0.54, 23.33], [-6.06, 3.16, 23.38], [-5.6, -3.95, 24.15], [-2.74, -1.32, 24.55], [-4.05, -2.62, 25.25], [-1.42, 0.0, 25.2], [-6.26, 2.73, 26.08], [-8.9, 0.03, 25.98], [-7.59, 1.38, 26.7], [-5.37, -1.27, 27.16], [-6.36, 0.71, 27.92], [-4.36, -3.25, 27.85], [-1.72, 0.29, 53.35], [-4.34, 2.74, 53.19], [-5.68, -3.5, 53.41], [-5.94, 1.07, 53.39], [-7.37, -1.99, 53.43], [-2.73, -2.36, 53.45], [-2.71, -0.86, 52.8], [-8.8, -1.7, 52.72], [-8.89, -0.04, 52.74], [-4.33, -0.5, 52.77], [-2.38, -0.9, 51.16], [-3.0, 3.29, 51.08], [-5.45, -3.2, 51.18], [-6.23, 0.86, 51.16], [-8.42, 0.36, 50.25], [-4.73, -0.98, 50.3], [-1.73, 1.39, 50.09], [-5.3, 2.85, 50.11], [-4.73, 5.02, 49.21], [-3.89, 1.03, 49.22], [-3.31, -2.73, 49.12], [-6.89, -1.35, 49.12], [-7.17, -3.48, 47.65], [-5.7, 2.62, 47.67], [-2.81, -2.57, 47.58], [-7.11, -1.83, 47.57], [-8.58, -1.44, 46.96], [-3.02, -1.05, 46.98], [-0.51, -0.35, 46.8], [-3.8, 1.38, 46.79], [-8.07, 1.66, 46.62], [-6.02, -1.15, 46.62], [-4.64, 3.2, 45.05], [-2.17, 0.71, 45.06], [-7.67, -0.09, 44.88], [-4.38, -1.81, 44.88], [-5.36, -4.29, 44.72], [-5.16, 0.62, 44.7], [-5.37, 2.13, 44.1], [-6.83, -3.89, 44.1], [-6.76, -2.25, 44.02], [-7.01, 2.24, 44.0], [-4.91, 2.3, 42.53], [-1.26, 0.95, 42.54], [-7.96, -0.14, 42.46], [-4.32, -1.48, 42.46], [-6.53, -1.87, 41.55], [-7.35, 2.09, 41.55], [-4.27, 4.49, 41.47], [-3.44, 0.53, 41.47], [-2.84, 2.77, 40.56], [-1.95, -1.18, 40.56], [-5.88, 0.32, 40.49], [-5.01, -3.61, 40.48], [-9.79, -0.42, 39.0], [-3.79, 0.38, 39.02], [-5.42, 0.49, 38.92], [-5.2, -4.06, 38.92], [-6.67, -3.67, 38.31], [-5.63, 2.01, 38.32], [-3.12, 2.71, 38.14], [-1.89, -0.86, 38.14], [-6.16, -0.57, 37.97], [-4.11, -3.38, 37.96], [-2.73, 0.96, 36.4], [-4.78, 3.77, 36.41], [-5.76, -2.32, 36.23], [-7.0, 1.24, 36.23], [-7.98, -1.23, 36.06], [-3.25, -1.62, 36.05], [-3.46, -0.1, 35.44], [-9.44, -0.84, 35.45], [-9.38, 0.81, 35.37], [-5.1, 0.01, 35.35], [-2.97, 0.04, 33.91], [-3.81, 4.03, 33.87], [-6.01, -2.39, 33.76], [-6.95, 1.55, 33.81], [-4.54, -4.16, 32.9], [-5.5, -0.2, 32.9], [-2.44, 2.14, 32.77], [-6.06, 3.69, 32.65], [-0.78, 0.54, 31.91], [-4.73, 1.91, 32.11], [-3.62, -0.42, 31.35], [-7.5, -0.58, 31.24], [-2.56, 2.37, 30.43], [-6.46, 3.19, 30.18], [-3.49, -1.59, 30.19], [-7.96, -1.4, 29.87], [-9.27, -0.76, 29.12], [-4.03, -0.79, 28.89], [-6.06, -4.04, 29.66], [-4.75, 1.41, 29.78], [-4.41, -2.8, 30.84], [-6.75, -1.8, 28.85]], "relaxed_positions_A": [[-8.85, -0.23, 7.03], [-6.88, -2.41, 7.03], [-4.99, 1.32, 7.99], [-7.87, -1.32, 8.14], [-3.48, 2.73, 8.87], [-6.49, -0.08, 8.88], [-6.85, -2.71, 9.68], [-3.75, 0.06, 9.68], [-2.42, 1.32, 10.37], [-4.68, 3.97, 10.72], [-1.23, 0.51, 11.55], [-3.6, 2.14, 11.55], [-9.05, -0.54, 12.44], [-6.68, -2.1, 12.44], [-4.99, 1.32, 13.27], [-7.87, -1.32, 13.66], [-3.44, 2.69, 14.38], [-6.53, -0.04, 14.38], [-6.84, -2.69, 15.06], [-3.75, 0.04, 15.06], [-2.42, 1.32, 15.77], [-4.68, 3.97, 16.17], [-1.23, 0.54, 16.99], [-3.6, 2.1, 16.99], [-9.05, -0.54, 17.91], [-6.68, -2.1, 17.91], [-4.99, 1.32, 18.73], [-7.87, -1.32, 19.13], [-3.44, 2.69, 19.84], [-6.53, -0.04, 19.84], [-6.84, -2.69, 20.52], [-3.75, 0.04, 20.52], [-2.42, 1.32, 21.23], [-4.68, 3.97, 21.63], [-1.23, 0.54, 22.45], [-3.6, 2.1, 22.45], [-9.03, -0.53, 23.37], [-6.67, -2.09, 23.38], [-5.0, 1.31, 24.2], [-7.85, -1.31, 24.59], [-3.45, 2.7, 25.27], [-6.56, -0.01, 25.34], [-6.85, -2.7, 26.0], [-3.8, 0.05, 25.95], [-2.45, 1.3, 26.62], [-4.59, 4.0, 27.07], [-1.43, 0.34, 27.86], [-3.62, 2.1, 27.84], [-3.71, -0.23, 7.03], [-6.27, 2.88, 7.03], [-5.61, -3.96, 7.99], [-2.73, -1.32, 8.14], [-4.1, -2.56, 8.87], [-1.35, -0.08, 8.88], [-6.23, 2.58, 9.68], [-8.89, 0.06, 9.68], [-7.56, 1.32, 10.37], [-5.3, -1.32, 10.72], [-6.38, 0.51, 11.55], [-4.22, -3.15, 11.55], [-3.91, -0.54, 12.44], [-6.07, 3.18, 12.44], [-5.61, -3.97, 13.27], [-2.73, -1.32, 13.66], [-4.06, -2.6, 14.38], [-1.39, -0.04, 14.38], [-6.22, 2.6, 15.06], [-8.89, 0.04, 15.06], [-7.56, 1.32, 15.77], [-5.3, -1.32, 16.17], [-6.38, 0.54, 16.99], [-4.22, -3.18, 16.99], [-3.91, -0.54, 17.91], [-6.07, 3.18, 17.91], [-5.61, -3.97, 18.73], [-2.73, -1.32, 19.13], [-4.06, -2.6, 19.84], [-1.39, -0.04, 19.84], [-6.22, 2.6, 20.52], [-8.89, 0.04, 20.52], [-7.56, 1.32, 21.23], [-5.3, -1.32, 21.63], [-6.38, 0.54, 22.45], [-4.22, -3.18, 22.45], [-3.91, -0.54, 23.36], [-6.07, 3.17, 23.39], [-5.6, -3.96, 24.2], [-2.74, -1.32, 24.59], [-4.05, -2.61, 25.29], [-1.41, -0.01, 25.25], [-6.25, 2.72, 26.09], [-8.9, 0.01, 26.01], [-7.58, 1.37, 26.74], [-5.35, -1.28, 27.2], [-6.35, 0.73, 27.96], [-4.36, -3.28, 27.89], [-1.71, 0.29, 53.44], [-4.33, 2.73, 53.27], [-5.68, -3.5, 53.5], [-5.93, 1.06, 53.47], [-7.36, -1.99, 53.51], [-2.73, -2.36, 53.53], [-2.71, -0.86, 52.88], [-8.8, -1.7, 52.8], [-8.88, -0.05, 52.82], [-4.32, -0.5, 52.85], [-2.37, -0.9, 51.24], [-2.99, 3.28, 51.16], [-5.45, -3.2, 51.27], [-6.22, 0.86, 51.24], [-8.41, 0.36, 50.33], [-4.73, -0.98, 50.38], [-1.72, 1.39, 50.18], [-5.29, 2.84, 50.2], [-4.72, 5.01, 49.3], [-3.88, 1.03, 49.31], [-3.3, -2.73, 49.21], [-6.89, -1.35, 49.2], [-7.17, -3.48, 47.74], [-5.69, 2.61, 47.75], [-2.81, -2.57, 47.66], [-7.11, -1.83, 47.66], [-8.57, -1.44, 47.05], [-3.01, -1.05, 47.06], [-0.5, -0.35, 46.88], [-3.79, 1.37, 46.88], [-8.06, 1.66, 46.7], [-6.01, -1.15, 46.7], [-4.63, 3.19, 45.14], [-2.16, 0.71, 45.14], [-7.66, -0.09, 44.96], [-4.38, -1.81, 44.97], [-5.36, -4.29, 44.8], [-5.16, 0.61, 44.78], [-5.36, 2.13, 44.18], [-6.82, -3.9, 44.19], [-6.76, -2.25, 44.11], [-7.0, 2.24, 44.09], [-4.91, 2.29, 42.62], [-1.25, 0.94, 42.62], [-7.95, -0.15, 42.55], [-4.31, -1.49, 42.54], [-6.52, -1.87, 41.64], [-7.35, 2.08, 41.64], [-4.26, 4.48, 41.55], [-3.43, 0.53, 41.55], [-2.83, 2.76, 40.64], [-1.95, -1.18, 40.65], [-5.87, 0.32, 40.57], [-5.01, -3.62, 40.57], [-9.78, -0.43, 39.08], [-3.78, 0.38, 39.1], [-5.42, 0.48, 39.01], [-5.2, -4.07, 39.0], [-6.66, -3.68, 38.39], [-5.62, 2.0, 38.41], [-3.12, 2.71, 38.23], [-1.88, -0.86, 38.23], [-6.15, -0.58, 38.05], [-4.1, -3.38, 38.05], [-2.72, 0.96, 36.49], [-4.77, 3.77, 36.49], [-5.75, -2.33, 36.31], [-6.99, 1.24, 36.31], [-7.97, -1.23, 36.15], [-3.25, -1.62, 36.13], [-3.45, -0.1, 35.53], [-9.43, -0.84, 35.53], [-9.37, 0.8, 35.45], [-5.09, 0.0, 35.44], [-2.97, 0.03, 33.99], [-3.81, 4.02, 33.95], [-6.01, -2.39, 33.82], [-6.94, 1.56, 33.86], [-4.54, -4.17, 33.0], [-5.5, -0.2, 32.99], [-2.43, 2.14, 32.84], [-6.06, 3.68, 32.72], [-0.77, 0.54, 31.97], [-4.72, 1.91, 32.17], [-3.61, -0.44, 31.42], [-7.48, -0.6, 31.31], [-2.55, 2.35, 30.49], [-6.43, 3.2, 30.22], [-3.47, -1.6, 30.26], [-7.95, -1.41, 29.94], [-9.26, -0.77, 29.19], [-4.01, -0.8, 28.95], [-6.05, -4.04, 29.74], [-4.74, 1.39, 29.86], [-4.38, -2.83, 30.89], [-6.74, -1.8, 28.91]], "largest_force_eV_per_A": 0.052}, "notes_on_the_results": {"warnings": ["The joined cell has rearranged, moving an atom of O in La₂SiO₅ by 1.6 Å, and another search could end elsewhere."]}, "run_times": ["structure search with the learned potential PET-MAD and D3 (192 atoms): 627 s on 16 vCPUs (AMD EPYC).", "r²SCAN+rVV10 potentials and edges of a bulk crystal in our DFT code (12 atoms): 5 s on 16 vCPUs (AMD EPYC).", "HSE06 band edges of a bulk crystal in our DFT code (12 atoms): 31 s on 16 vCPUs (AMD EPYC).", "r²SCAN+rVV10 potentials and edges of a bulk crystal in our DFT code (32 atoms): 19 s on 16 vCPUs (Intel Xeon).", "HSE06 band edges of a bulk crystal in our DFT code (32 atoms): 12 s on 60 vCPUs (AMD EPYC).", "r²SCAN+rVV10 relaxation of a slab in our DFT code, 2 runs (96 to 192 atoms): 152 to 1,478 s each on 16 vCPUs (AMD EPYC).", "r²SCAN+rVV10 single point of a slab in our DFT code, 2 runs (96 to 192 atoms): 147 to 1,423 s each on 16 vCPUs (AMD EPYC).", "r²SCAN+rVV10 relaxation of a slab in our DFT code (96 atoms): 74 s on 16 vCPUs (AMD EPYC).", "r²SCAN+rVV10 single point of a slab in our DFT code (96 atoms): 94 s on 16 vCPUs (AMD EPYC)."]}